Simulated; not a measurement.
{"formula": "Ba2(Se2O5)(SeO3)", "space_group": "P-1", "property": "infrared spectrum", "method": {"name": "r²SCAN, from the harmonic vibrations at Γ and the Born charges", "program": "dft", "known_error": "In our tests of r²SCAN on 200 measured infrared and Raman lines of 41 crystals, half of the frequencies were within 1.6% and nine in ten within 7%, soft ones worst, but no intensity was compared with a measurement."}, "notes": ["By symmetry, the optical modes are 39Ag, seen in Raman spectra alone; and 36Au, seen in infrared spectra alone.", "Only a few kinds of bond are examined in naming a mode's motion, so it may also stretch others.", "The lines are at their harmonic, transverse frequencies, and a negative one is imaginary. Stability away from Γ wasn't calculated. Intensities are areas, averaged over directions and for a mole of the formula as it's written. A relative one has the largest as 100, and is null where symmetry forbids the line. Only the main shares of the kinetic energy are given.", "The remaining notes are on the crystal's structure and ground state.", "The gap in r²SCAN is typically 20 to 30% too narrow, by our tests."], "caution": "Some of these results are doubtful; see the notes after them.", "values": {"infrared_active_lines": 36, "strongest_line_cm-1": 529, "its_intensity_km_per_mol": 883, "total_intensity_km_per_mol": 6274, "highest_polar_longitudinal_frequency_cm-1": 876, "lines": [{"frequency_cm-1": -10, "symmetry": "Au", "relative_intensity": 5, "raman_active": false, "kinetic_energy": "O 55%, Se 40%"}, {"frequency_cm-1": 38, "symmetry": "Au", "relative_intensity": 1, "raman_active": false, "kinetic_energy": "Se 41%, Ba 32%, O 27%"}, {"frequency_cm-1": 51, "symmetry": "Ag", "relative_intensity": null, "raman_active": true, "kinetic_energy": "Se 45%, O 31%, Ba 24%", "motion": "shifts Se₂O₅ groups"}, {"frequency_cm-1": 60, "symmetry": "Ag", "relative_intensity": null, "raman_active": true, "kinetic_energy": "Se 50%, O 27%, Ba 23%", "motion": "shifts Se₂O₅ groups"}, {"frequency_cm-1": 68, "symmetry": "Au", "relative_intensity": 2, "raman_active": false, "kinetic_energy": "Se 43%, O 29%, Ba 28%"}, {"frequency_cm-1": 69, "symmetry": "Ag", "relative_intensity": null, "raman_active": true, "kinetic_energy": "Ba 37%, Se 32%, O 31%"}, {"frequency_cm-1": 70, "symmetry": "Ag", "relative_intensity": null, "raman_active": true, "kinetic_energy": "Ba 47%, Se 35%, O 18%"}, {"frequency_cm-1": 76, "symmetry": "Ag", "relative_intensity": null, "raman_active": true, "kinetic_energy": "Ba 62%, Se 26%"}, {"frequency_cm-1": 80, "symmetry": "Ag", "relative_intensity": null, "raman_active": true, "kinetic_energy": "Ba 44%, Se 36%, O 20%"}, {"frequency_cm-1": 80, "symmetry": "Au", "relative_intensity": 0, "raman_active": false, "kinetic_energy": "Ba 74%, O 15%"}, {"frequency_cm-1": 86, "symmetry": "Au", "relative_intensity": 2, "raman_active": false, "kinetic_energy": "Ba 36%, O 36%, Se 29%"}, {"frequency_cm-1": 88, "symmetry": "Ag", "relative_intensity": null, "raman_active": true, "kinetic_energy": "Ba 51%, Se 28%, O 21%"}, {"frequency_cm-1": 91, "symmetry": "Ag", "relative_intensity": null, "raman_active": true, "kinetic_energy": "Ba 64%, O 18%, Se 18%"}, {"frequency_cm-1": 93, "symmetry": "Au", "relative_intensity": 4, "raman_active": false, "kinetic_energy": "O 43%, Se 34%, Ba 23%"}, {"frequency_cm-1": 101, "symmetry": "Ag", "relative_intensity": null, "raman_active": true, "kinetic_energy": "O 52%, Se 43%"}, {"frequency_cm-1": 104, "symmetry": "Ag", "relative_intensity": null, "raman_active": true, "kinetic_energy": "O 48%, Se 28%, Ba 24%"}, {"frequency_cm-1": 104, "symmetry": "Au", "relative_intensity": 1, "raman_active": false, "kinetic_energy": "O 74%, Se 22%", "motion": "turns Se₂O₅ groups"}, {"frequency_cm-1": 108, "symmetry": "Ag", "relative_intensity": null, "raman_active": true, "kinetic_energy": "Ba 48%, Se 30%, O 22%"}, {"frequency_cm-1": 110, "symmetry": "Au", "relative_intensity": 10, "raman_active": false, "kinetic_energy": "Se 40%, O 30%, Ba 29%"}, {"frequency_cm-1": 113, "symmetry": "Au", "relative_intensity": 5, "raman_active": false, "kinetic_energy": "Ba 63%, Se 24%"}, {"frequency_cm-1": 116, "symmetry": "Ag", "relative_intensity": null, "raman_active": true, "kinetic_energy": "O 50%, Ba 27%, Se 23%"}, {"frequency_cm-1": 127, "symmetry": "Au", "relative_intensity": 4, "raman_active": false, "kinetic_energy": "Ba 55%, Se 25%, O 21%"}, {"frequency_cm-1": 130, "symmetry": "Au", "relative_intensity": 7, "raman_active": false, "kinetic_energy": "Se 44%, O 32%, Ba 24%"}, {"frequency_cm-1": 133, "symmetry": "Ag", "relative_intensity": null, "raman_active": true, "kinetic_energy": "Se 40%, Ba 34%, O 25%"}, {"frequency_cm-1": 137, "symmetry": "Ag", "relative_intensity": null, "raman_active": true, "kinetic_energy": "Se 37%, O 33%, Ba 30%"}, {"frequency_cm-1": 139, "symmetry": "Au", "relative_intensity": 4, "raman_active": false, "kinetic_energy": "O 49%, Se 27%, Ba 24%"}, {"frequency_cm-1": 144, "symmetry": "Ag", "relative_intensity": null, "raman_active": true, "kinetic_energy": "O 45%, Se 33%, Ba 22%"}, {"frequency_cm-1": 149, "symmetry": "Au", "relative_intensity": 14, "raman_active": false, "kinetic_energy": "O 75%", "motion": "turns SeO₃ groups"}, {"frequency_cm-1": 152, "symmetry": "Ag", "relative_intensity": null, "raman_active": true, "kinetic_energy": "O 73%", "motion": "turns SeO₃ groups"}, {"frequency_cm-1": 154, "symmetry": "Ag", "relative_intensity": null, "raman_active": true, "kinetic_energy": "O 71%, Se 18%"}, {"frequency_cm-1": 156, "symmetry": "Au", "relative_intensity": 9, "raman_active": false, "kinetic_energy": "O 53%, Se 27%, Ba 19%"}, {"frequency_cm-1": 165, "symmetry": "Ag", "relative_intensity": null, "raman_active": true, "kinetic_energy": "O 71%, Se 18%"}, {"frequency_cm-1": 166, "symmetry": "Au", "relative_intensity": 1, "raman_active": false, "kinetic_energy": "O 60%, Se 24%, Ba 16%"}, {"frequency_cm-1": 171, "symmetry": "Ag", "relative_intensity": null, "raman_active": true, "kinetic_energy": "O 49%, Se 40%", "motion": "bends Se₂O₅ groups"}, {"frequency_cm-1": 174, "symmetry": "Au", "relative_intensity": 1, "raman_active": false, "kinetic_energy": "O 62%, Se 30%"}, {"frequency_cm-1": 192, "symmetry": "Ag", "relative_intensity": null, "raman_active": true, "kinetic_energy": "O 87%", "motion": "turns SeO₃ groups"}, {"frequency_cm-1": 198, "symmetry": "Au", "relative_intensity": 14, "raman_active": false, "kinetic_energy": "O 87%", "motion": "turns SeO₃ groups"}, {"frequency_cm-1": 199, "symmetry": "Au", "relative_intensity": 6, "raman_active": false, "kinetic_energy": "O 75%, Se 18%", "motion": "bends Se₂O₅ groups"}, {"frequency_cm-1": 207, "symmetry": "Ag", "relative_intensity": null, "raman_active": true, "kinetic_energy": "O 82%"}, {"frequency_cm-1": 234, "symmetry": "Au", "relative_intensity": 0, "raman_active": false, "kinetic_energy": "O 88%", "motion": "bends Se₂O₅ groups"}, {"frequency_cm-1": 238, "symmetry": "Ag", "relative_intensity": null, "raman_active": true, "kinetic_energy": "O 87%", "motion": "bends Se₂O₅ groups"}, {"frequency_cm-1": 287, "symmetry": "Au", "relative_intensity": 28, "raman_active": false, "kinetic_energy": "O 85%", "motion": "bends Se₂O₅ groups"}, {"frequency_cm-1": 302, "symmetry": "Ag", "relative_intensity": null, "raman_active": true, "kinetic_energy": "O 92%", "motion": "bends Se₂O₅ groups"}, {"frequency_cm-1": 320, "symmetry": "Au", "relative_intensity": 4, "raman_active": false, "kinetic_energy": "O 83%, Se 17%", "motion": "bends Se₂O₅ groups"}, {"frequency_cm-1": 322, "symmetry": "Ag", "relative_intensity": null, "raman_active": true, "kinetic_energy": "O 73%, Se 27%", "motion": "bends Se₂O₅ groups"}, {"frequency_cm-1": 349, "symmetry": "Au", "relative_intensity": 8, "raman_active": false, "kinetic_energy": "O 89%", "motion": "bends Se₂O₅ groups"}, {"frequency_cm-1": 354, "symmetry": "Ag", "relative_intensity": null, "raman_active": true, "kinetic_energy": "O 89%", "motion": "bends Se₂O₅ groups"}, {"frequency_cm-1": 359, "symmetry": "Au", "relative_intensity": 15, "raman_active": false, "kinetic_energy": "O 63%, Se 37%"}, {"frequency_cm-1": 363, "symmetry": "Ag", "relative_intensity": null, "raman_active": true, "kinetic_energy": "O 92%", "motion": "bends SeO₃ groups"}, {"frequency_cm-1": 363, "symmetry": "Au", "relative_intensity": 12, "raman_active": false, "kinetic_energy": "O 87%"}, {"frequency_cm-1": 383, "symmetry": "Ag", "relative_intensity": null, "raman_active": true, "kinetic_energy": "O 67%, Se 33%", "motion": "bends Se₂O₅ groups"}, {"frequency_cm-1": 390, "symmetry": "Ag", "relative_intensity": null, "raman_active": true, "kinetic_energy": "O 88%", "motion": "bends SeO₃ groups"}, {"frequency_cm-1": 390, "symmetry": "Au", "relative_intensity": 18, "raman_active": false, "kinetic_energy": "O 89%", "motion": "bends SeO₃ groups"}, {"frequency_cm-1": 416, "symmetry": "Ag", "relative_intensity": null, "raman_active": true, "kinetic_energy": "O 85%", "motion": "bends Se₂O₅ groups"}, {"frequency_cm-1": 425, "symmetry": "Au", "relative_intensity": 13, "raman_active": false, "kinetic_energy": "O 85%, Se 15%", "motion": "bends Se₂O₅ groups"}, {"frequency_cm-1": 433, "symmetry": "Ag", "relative_intensity": null, "raman_active": true, "kinetic_energy": "O 78%, Se 21%", "motion": "bends SeO₃ groups"}, {"frequency_cm-1": 438, "symmetry": "Au", "relative_intensity": 26, "raman_active": false, "kinetic_energy": "O 81%, Se 19%", "motion": "bends SeO₃ groups"}, {"frequency_cm-1": 455, "symmetry": "Au", "relative_intensity": 29, "raman_active": false, "kinetic_energy": "O 84%, Se 15%", "motion": "bends Se₂O₅ groups"}, {"frequency_cm-1": 463, "symmetry": "Ag", "relative_intensity": null, "raman_active": true, "kinetic_energy": "O 88%", "motion": "bends Se₂O₅ groups"}, {"frequency_cm-1": 529, "symmetry": "Au", "relative_intensity": 100, "raman_active": false, "kinetic_energy": "O 86%", "motion": "stretches Se–O antisymmetrically"}, {"frequency_cm-1": 551, "symmetry": "Ag", "relative_intensity": null, "raman_active": true, "kinetic_energy": "O 87%", "motion": "stretches Se–O antisymmetrically"}, {"frequency_cm-1": 681, "symmetry": "Au", "relative_intensity": 75, "raman_active": false, "kinetic_energy": "O 80%, Se 20%", "motion": "stretches Se–O antisymmetrically"}, {"frequency_cm-1": 697, "symmetry": "Ag", "relative_intensity": null, "raman_active": true, "kinetic_energy": "O 81%, Se 19%", "motion": "stretches Se–O antisymmetrically"}, {"frequency_cm-1": 737, "symmetry": "Au", "relative_intensity": 79, "raman_active": false, "kinetic_energy": "O 81%, Se 19%", "motion": "stretches Se–O antisymmetrically"}, {"frequency_cm-1": 750, "symmetry": "Ag", "relative_intensity": null, "raman_active": true, "kinetic_energy": "O 81%, Se 19%", "motion": "stretches Se–O antisymmetrically"}, {"frequency_cm-1": 788, "symmetry": "Au", "relative_intensity": 90, "raman_active": false, "kinetic_energy": "O 80%, Se 20%", "motion": "stretches Se–O antisymmetrically"}, {"frequency_cm-1": 798, "symmetry": "Ag", "relative_intensity": null, "raman_active": true, "kinetic_energy": "O 81%, Se 19%", "motion": "stretches Se–O antisymmetrically"}, {"frequency_cm-1": 802, "symmetry": "Ag", "relative_intensity": null, "raman_active": true, "kinetic_energy": "O 81%, Se 18%", "motion": "stretches Se–O antisymmetrically"}, {"frequency_cm-1": 808, "symmetry": "Au", "relative_intensity": 52, "raman_active": false, "kinetic_energy": "O 87%", "motion": "stretches Se–O"}, {"frequency_cm-1": 815, "symmetry": "Au", "relative_intensity": 18, "raman_active": false, "kinetic_energy": "O 82%, Se 18%", "motion": "stretches Se–O"}, {"frequency_cm-1": 820, "symmetry": "Ag", "relative_intensity": null, "raman_active": true, "kinetic_energy": "O 86%", "motion": "stretches Se–O"}, {"frequency_cm-1": 843, "symmetry": "Ag", "relative_intensity": null, "raman_active": true, "kinetic_energy": "O 88%", "motion": "stretches Se–O"}, {"frequency_cm-1": 843, "symmetry": "Au", "relative_intensity": 41, "raman_active": false, "kinetic_energy": "O 88%", "motion": "stretches Se–O symmetrically"}, {"frequency_cm-1": 865, "symmetry": "Au", "relative_intensity": 9, "raman_active": false, "kinetic_energy": "O 86%", "motion": "stretches Se–O"}, {"frequency_cm-1": 866, "symmetry": "Ag", "relative_intensity": null, "raman_active": true, "kinetic_energy": "O 87%", "motion": "stretches Se–O symmetrically"}]}, "structure": {"cell": {"a": 5.929, "b": 9.004, "c": 9.811, "alpha": 94.48, "beta": 95.78, "gamma": 105.14}, "sites": [["Ba", "2i", 0.1732, 0.3079, 0.0262], ["Ba", "2i", 0.2625, 0.543, 0.6465], ["Se", "2i", 0.1415, 0.1563, 0.3981], ["Se", "2i", 0.3395, 0.945, 0.836], ["Se", "2i", 0.3536, 0.6794, 0.2446], ["O", "2i", -0.1061, 0.0204, 0.2919], ["O", "2i", 0.0192, 0.2875, 0.4653], ["O", "2i", 0.0724, 0.5791, 0.1798], ["O", "2i", 0.2368, 0.7575, 0.855], ["O", "2i", 0.2681, 0.0347, 0.9728], ["O", "2i", 0.3027, 0.2431, 0.2818], ["O", "2i", 0.4001, 0.6173, 0.4001], ["O", "2i", 0.509, 0.5823, 0.1491]], "relaxed_in": "r²SCAN", "starting_structure": "a guess, made by putting other elements into another crystal's structure, and relaxing or resizing it with learned potentials"}, "ground_state": {"method": "r²SCAN", "program": "dft", "energy_above_hull_meV_per_atom": 31, "magnetic_order": "none"}, "notes_on_the_results": {"notes": ["The second strongest line, at 788 cm⁻¹, is 90% as strong as the strongest, so a small error could make them change places.", "The Born charges, as means over directions and each element's atoms, are 2.72 for Ba, 2.53 for Se and −1.63 for O. A line's dipole needn't follow from the mean Born charges, since their principal values run from 1.23 to 3.98 for Se and from −3.93 to −0.61 for O.", "The lowest vibration at Γ, at 10i cm⁻¹, is too near zero to tell whether the crystal would distort.", "The remaining notes are on the crystal's structure and ground state.", "The crystal's relaxation moved far from the starting structure."]}, "run_times": {"this_property": ["r²SCAN DFPT Γ-point phonons, permittivity and Born charges with their ground state (26 atoms, 24 k-points, further k-points of its own for the field's response): 1.7 min on 16 vCPUs (Intel Xeon)."]}}